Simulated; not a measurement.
{"film": "amorphous In₂O₃", "defect": "an added N₂ molecule", "series": "N₂ molecules in amorphous In₂O₃, from site to site", "method": "Plane-wave PAW DFT in our DFT code, at the one k-point (¼, ¼, ¼) and at the film's own fixed lattice. r²SCAN found the structures, with the middle of a smooth cutoff at 330 eV in the searches and then at 540 eV. HSE06, DD-PBE0 and HISS are single points at those structures, at 510 eV. DD-PBE0 has 1/ε∞ = 0.243 of exact exchange, by the film's calculated ε∞, and HISS is a double range-separated hybrid. An even number of electrons was relaxed without spin, and then tested for a lower magnetic state in r²SCAN, but not in the hybrids. \"HSE06, relaxed\" is no single point, but has each structure converged again in HSE06. At each charge DFT relaxed starting structures about the site. Where a first round of those gave a form of the wanted sort, with an even number of electrons, a learned potential proposed more. The lowest form of that sort was taken, which needn't be the lowest in the cell. Where hops were searched, it then settled, step by step, into any lower minimum that it reaches with its charge kept, either over less than 0.2 eV or, if that minimum is no hop away, by a way no higher than its lowest hop. The film wasn't annealed about it. Only whole, neutral N₂ was searched. The first starts lay within about 3.5 Å of the chosen O, and were followed wherever they relaxed to. No dispersion correction was added, which would lower a molecule's energy in the film. Its turning and rattling are treated as harmonic vibrations, which is crude in a wide void. A formation energy counts from the free molecule at rest. The edges are from a 2×2×2 mesh through Γ. Electrons that spread over more than a quarter of the atoms are the band's, and give no value. Atoms' charges and spins, lengths and harmonic wavenumbers are r²SCAN's, the last with all but the defect's own atoms held. A free energy adds the ideal gases, those atoms' modes and an O₂'s spin states, less the chosen O's three modes for each O of the film that those atoms include or replace, and no other change in the film's vibrations or edges. To see whether the glass itself had relaxed, each of r²SCAN's forms was undone and relaxed, which can miss a gain. A form one hop away wasn't, and may include one. It's the end of a hop that was recorded, and others may end lower. In, Ga and Zn count as bonded to O, F or N within 2.65, 2.35 and 2.5 Å, and to Cl within 0.35 more. Two anions are bonded within 2.1 Å, or 2.3 with Cl. A metal's count of O leaves out an added O₂. Its bond to O is broken or made if it passes that length by 0.15 Å on both sides. Coordinates are in Å from the middle of the defect's anions, or from the O that has most of a lone hole, as are a form's distances to the chosen site and to other forms. The film's change leaves out any atom that is added or taken out, with its bonds.", "film's_making": "The film is modelled by 7 cubic, periodic and stoichiometric cells of 180 atoms, with no surface and no hydrogen of their own. A learned potential cooled each from a melt, at 30 K/ps from 1,900 to 700 K, at no pressure. Most compositions were cooled more slowly, but those like this one then tend to crystallise. 5 more of this film's cells were dropped for beginning to crystallise. r²SCAN relaxed the cells to zero pressure, though a cube keeps a shear stress of about 1 GPa, and aged them: it put a vacancy (neutral, and +2) or a proton at each O, or a hydride beside each metal atom, relaxed, undid that and relaxed again, and kept any form that was over 0.04 eV lower with no O–O or metal–metal bond. A wider search can still find lower ones. A sputtered or ALD film isn't made so, and its structure may differ.", "known_errors": "At 30 sites of ten such defects in three compositions, r²SCAN's search was repeated with up to twice the starts and other random shakes. Of their 55 forms, 51 kept their energy within 0.05 eV. The other four differed by 0.3 to 0.5 eV (20 to 35% of r²SCAN's mean gap), two each way, so a search can miss a lower form. In cells four times as large, relaxed again in r²SCAN at the lower cutoff and with no new search, 55 formation energies moved by 0.13 eV, and 39 levels by 0.12 (root mean squares; both about 9% of that gap). Those of charged added O, of two holes and of two trapped electrons moved by up to 0.5. At the same structures, 16 r²SCAN levels differed in VASP by 0.04 eV, and 47 formation energies by 0.08 (root mean squares; 3 and 6% of that gap).", "lab_check": "No energy or level of this defect in an amorphous film was compared with a measurement, so those and their trends with composition are unchecked.", "cell": {"atoms": "In72 O108", "side_Å": 13.45, "film's_density_g/cm³": 6.77}, "site": "cell 6, site 127, an O that was chosen beside its cell's widest void", "cell's_gap_eV": {"r²SCAN": 0.92, "HSE06": 1.88, "DD-PBE0": 2.5, "HISS": 2.83, "HSE06, relaxed": 1.95}, "charges": [{"charge": "0", "starting_structures": "27", "it_is": "an N₂ molecule", "bonds": ["N–N at 1.093 Å"], "its_anions": [{"atom": "N", "its_metals_(and_how_many_O_each_has)": "none", "Bader_charge_e": 0.0}, {"atom": "N", "its_metals_(and_how_many_O_each_has)": "none", "Bader_charge_e": -0.1}], "from_the_chosen_site_Å": 2.43, "film's_change": {"furthest_move": "O by 0.29 Å"}, "atoms_within_3.5_Å_xyz": "N -0.24 -0.38 0.31; N 0.24 0.38 -0.31; O -1.82 -1.32 -1.48; O 0.48 0.08 2.65; O -1.76 1.59 -1.39; O 2.76 0.49 0.37; O 1.86 -1.91 -1.30; In -0.09 1.74 -2.62; In -0.12 -2.21 -2.24; O 0.44 2.90 1.17; In 2.15 2.40 0.11; In -2.27 -2.51 0.24; In -1.41 -0.67 3.02; O -2.96 -0.91 1.56", "its_own_atoms'_wavenumbers_cm⁻¹": [2387, 303, 258, 175, 171, 140], "formation_energy_eV": {"r²SCAN": 0.76, "HSE06": 1.11, "DD-PBE0": 1.1, "HISS": 0.96, "HSE06, relaxed": 1.11}, "to_add_for_a_free_energy_eV": {"against": "1 bar of N₂", "100 °C": 0.61}}], "note_on_the_runs": "A run of rough relaxations has up to four, with the time of all and the steps of the longest.", "run_times": ["rough r²SCAN relaxations of a search, in our DFT code, 8 runs (180 to 182 atoms): 77 to 2,477 s each on 4 vCPUs (AMD EPYC, Intel Xeon).", "relaxations with a learned potential, and not DFT (182 atoms): 4 s on one shared H100.", "r²SCAN relaxation and single point, in our DFT code (182 atoms): 855 s on 8 vCPUs (Intel Xeon).", "single points in HSE06, DD-PBE0, HISS, with the search for lower states, in our DFT code (182 atoms): 49 s on one H100.", "HSE06 relaxation and single point, in our DFT code (182 atoms): 26 s on one H100.", "r²SCAN force constants by finite differences, in our DFT code, 2 runs (180 to 182 atoms): 428 to 890 s each on 8 vCPUs (AMD EPYC, Intel Xeon).", "the molecule N₂ in each method, with its modes, in our DFT code (2 atoms): 178 s on 8 vCPUs (Intel Xeon).", "rough r²SCAN relaxations of a search, in our DFT code (180 atoms): 38 s on 8 vCPUs (AMD EPYC).", "r²SCAN relaxation and single point, in our DFT code (180 atoms): 14 s on one H200.", "single points in HSE06, DD-PBE0, HISS, with the search for lower states, in our DFT code (180 atoms): 45 s on one H200.", "HSE06 relaxation and single point, in our DFT code (180 atoms): 21 s on one H200.", "single points in r²SCAN, HSE06, DD-PBE0, HISS, with the search for lower states, in our DFT code (180 atoms): 143 s on one H200.", "single points in HSE06, with the search for lower states, in our DFT code (180 atoms): 47 s on one H200."]}